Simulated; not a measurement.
{"formula": "Ru4O3F9", "space_group": "P1", "property": "orbital make-up of the electronic states", "method": {"name": "r²SCAN, with Löwdin's projections of the states", "program": "our DFT code", "known_error": "In our tests on 61 crystals, our DFT code and VASP agreed within 0.05 eV on a centre and 1 point on a share nine times in ten, but another choice of orbitals often changes a share by 10 to 60% of itself, and typically moves a centre by 0.1 eV, or by 0.3 for an early metal's d and 0.7 for a metal's p."}, "notes": ["Our DFT code projects the states on free atoms' orbitals, made orthogonal by Löwdin's method, and our own script averages over energy, so counts and shares are approximate.", "A shell's centre is the mean energy of the middle 80% of its filled states, over all its element's atoms, and its marks are the means around their 10% and 90% points. Its count includes its share of the bonds, so a formally empty shell has one too.", "What a shell has below the lowest energy that is counted, as in the 2s bands of N, O and F, is left out, so its count can be short.", "Energies are from the valence-band top, and states are counted down to −12 eV. A shell may have gaps between its marks, so its centre is a mean and needn't be a level. Weight in a distant band can pull a mark far out, and the centre too.", "The shares of the highest filled and the lowest empty state are means over any states that are degenerate with them. Those within 0.3 eV can differ, since a flatter band nearby can outweigh that state.", "The rest of the states lies in shells that aren't named, such as most elements' outer s, or in no orbital, as between the atoms. Most metals' empty p shells aren't projected on, so their neighbours' counts and shares take in part of that weight.", "The remaining notes are on the crystal's structure and ground state.", "r²SCAN can choose the wrong magnetic order, or give one to a crystal that really has none."], "caution": "The crystal's structure or ground state is in some doubt; see the notes after the results.", "structure": {"cell": {"a": 4.93, "b": 5.384, "c": 16.608, "alpha": 85, "beta": 82.44, "gamma": 62.34}, "sites": [["Ru", "1a", 0, 0, 0], ["Ru", "1a", 0.0874, 0.1104, 0.6209], ["Ru", "1a", 0.2337, 0.2479, 0.2539], ["Ru", "1a", 0.3261, 0.3604, 0.8781], ["Ru", "1a", 0.4703, 0.5125, 0.5101], ["Ru", "1a", 0.6412, 0.6067, 0.1315], ["Ru", "1a", 0.7375, 0.7243, 0.7562], ["Ru", "1a", 0.8259, 0.8917, 0.3761], ["O", "1a", 0.1529, 0.8071, 0.5637], ["O", "1a", 0.1897, 0.2117, 0.9687], ["O", "1a", 0.4494, 0.0946, 0.3451], ["O", "1a", 0.6999, 0.3201, 0.5929], ["O", "1a", 0.9478, 0.5966, 0.8431], ["O", "1a", 1.0173, 0.4009, 0.1625], ["F", "1a", 0.0165, 1.0072, 0.2764], ["F", "1a", 0.0682, 0.4244, 0.6867], ["F", "1a", 0.2041, 0.846, 0.1014], ["F", "1a", 0.2488, 0.2731, 0.5261], ["F", "1a", 0.2635, 0.659, 0.4062], ["F", "1a", 0.3261, 0.6656, 0.941], ["F", "1a", 0.3735, 0.0385, 0.8145], ["F", "1a", 0.4492, 0.4898, 0.2308], ["F", "1a", 0.5194, 0.4902, 0.7775], ["F", "1a", 0.5215, 0.8827, 0.6545], ["F", "1a", 0.585, 0.9435, 0.1872], ["F", "1a", 0.6531, 0.3046, 0.0663], ["F", "1a", 0.6933, 0.7443, 0.4811], ["F", "1a", 0.7731, 0.1255, 0.9014], ["F", "1a", 0.7781, 0.7615, 0.0292], ["F", "1a", 0.8035, 0.2059, 0.4366], ["F", "1a", 0.8841, 0.5536, 0.3204], ["F", "1a", 0.9441, 0.9699, 0.725]], "relaxed_in": "r²SCAN", "starting_structure": "a guess, made by putting other elements into another crystal's structure, and relaxing or resizing it with learned potentials"}, "values": {"filled_shells": {"Ru 4d": {"electrons_per_atom": 5.9, "centre_eV": -3.21, "lower_mark_eV": -7.7, "upper_mark_eV": -0.4}, "O 2p": {"electrons_per_atom": 4.6, "centre_eV": -5.06, "lower_mark_eV": -7.7, "upper_mark_eV": -2.1}, "F 2p": {"electrons_per_atom": 5.5, "centre_eV": -5.58, "lower_mark_eV": -7.6, "upper_mark_eV": -3.6}}, "shares_within_0.3_eV_of_the_valence_band_top_percent": {"Ru 4d": 70, "O 2p": 14, "F 2p": 13, "the rest": 3}, "shares_within_0.3_eV_of_the_conduction_band_bottom_percent": {"Ru 4d": 68, "O 2p": 22, "F 2p": 6, "the rest": 4}, "shares_of_the_highest_filled_state_percent": {"Ru 4d": 70, "O 2p": 13, "F 2p": 12, "the rest": 4}, "shares_of_the_lowest_empty_state_percent": {"Ru 4d": 67, "O 2p": 24, "F 2p": 6, "the rest": 3}}, "ground_state": {"method": "r²SCAN", "program": "our DFT code", "energy_above_hull_meV_per_atom": 4, "magnetic_order": "antiferromagnetic"}, "notes_on_the_results": {"notes": ["The remaining notes are on the crystal's structure and ground state.", "Without a U, the gap in r²SCAN of a compound with moments on an open d shell can be several times too narrow.", "The ground state leaves out spin–orbit coupling, which is strong on Ru, and can change or remove the moments, and with them the order and any gap."]}, "run_times": {"this_property": ["Our DFT code, r²SCAN single point with density of states (64 atoms, 126 k-points, 468-point k-mesh for the density of states, spin-polarised): 97 min on 16 vCPUs (AMD EPYC)."]}}